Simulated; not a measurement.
{"formula": "RaPbBr4", "space_group": "P4/mmm", "property": "Bader charges", "method": {"name": "r²SCAN+rVV10, with Bader's analysis of the density", "program": "our DFT code", "known_error": "In our tests on over 100 crystals, our DFT code's and VASP's mean charges of an element differed by 0.01 e in the median, and by about 0.3 e at most, in perchlorates, where our DFT code's match a calculation with all the electrons."}, "notes": ["A Bader charge is not an oxidation state: in a salt it's usually smaller, and in an alloy it also counts how the atoms share the space.", "Our own script averages the atoms' charges, and gives any maximum of the density on a bond between two like atoms of a non-metal or metalloid to those atoms.", "The values leave out spin–orbit coupling.", "The remaining notes are on the crystal's structure and ground state.", "Nearly all the compounds of Ra from which the hull is built are copies of like elements' compounds, so a missing competing phase is likelier than usual.", "Without spin–orbit coupling, the gap in r²SCAN+rVV10 of a halide of Tl or Pb is typically about 10% too narrow.", "With spin–orbit coupling a gap in r²SCAN+rVV10 is usually too narrow, so it needn't be nearer the real one than the gap without."], "values": {"mean_charges_e": {"Ra": 1.6, "Pb": 1.28, "Br": -0.72}, "mean_basin_volumes_Å3": {"Ra": 31.1, "Pb": 25.8, "Br": 38.0}}, "structure": {"cell": {"a": 5.334, "c": 7.651}, "sites": [["Ra", "1a", 0, 0, 0], ["Pb", "1d", 0.5, 0.5, 0.5], ["Br", "4i", 0, 0.5, 0.2663]], "relaxed_in": "r²SCAN+rVV10", "starting_structure": "a guess, made by putting other elements into another crystal's structure, with its cell estimated from like compounds, by learned potentials and a fit to DFT's volumes"}, "ground_state": {"method": "r²SCAN+rVV10", "program": "our DFT code", "energy_above_hull_meV_per_atom": 54, "magnetic_order": "none"}, "notes_on_the_results": {"notes": ["The basins leave out 4% of the cell, where the density is under 0.001 electrons per bohr³."]}, "run_times": {"this_property": ["Our DFT code, r²SCAN+rVV10 single point with Bader charges (6 atoms, 245 k-points): 32 s on 4 vCPUs (Intel Xeon)."]}}